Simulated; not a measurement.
{"formula": "Zr2Ni14Si3", "space_group": "R-3m", "property": "orbital make-up of the electronic states", "method": {"name": "r²SCAN, with Löwdin's projections of the states", "program": "our DFT code", "known_error": "In our tests on 61 crystals, our DFT code and VASP agreed within 0.05 eV on a centre and 1 point on a share nine times in ten, but another choice of orbitals often changes a share by 10 to 60% of itself, and typically moves a centre by 0.1 eV, or by 0.3 for an early metal's d and 0.7 for a metal's p."}, "notes": ["Our DFT code projects the states on free atoms' orbitals, made orthogonal by Löwdin's method, and our own script averages over energy, so counts and shares are approximate.", "A shell's centre is the mean energy of the middle 80% of its filled states, over all its element's atoms, and its marks are the means around their 10% and 90% points. Its count includes its share of the bonds, so a formally empty shell has one too.", "Energies are from the Fermi level, and states are counted down to −12 eV, or −17 for Zr 4d and Si 3p. A shell may have gaps between its marks, so its centre is a mean and needn't be a level. Weight in a distant band can pull a mark far out, and the centre too.", "Densities of states are of both spins, and are converged to about 5%, except beside narrow peaks and in dips. Those at the Fermi level are averaged over about 0.1 eV, so beside a steep edge they take in its tail.", "The rest of the states lies in shells that aren't named, such as most elements' outer s, or in no orbital, as between the atoms. Most metals' empty p shells aren't projected on, so their neighbours' counts and shares take in part of that weight."], "values": {"filled_shells": {"Zr 4d": {"electrons_per_atom": 3.0, "centre_eV": -2.67, "lower_mark_eV": -5.4, "upper_mark_eV": -0.6}, "Ni 3d": {"electrons_per_atom": 8.9, "centre_eV": -2.08, "lower_mark_eV": -3.9, "upper_mark_eV": -0.6}, "Si 3p": {"electrons_per_atom": 3.2, "centre_eV": -4.95, "lower_mark_eV": -6.9, "upper_mark_eV": -1.7}}, "states_at_the_fermi_level_per_eV_per_atom": 0.72, "mean_states_per_eV_per_atom_in_ranges_from_the_fermi_level": {"−1.5 to 0 eV": 1.77, "−0.3 to 0 eV": 0.88, "0 to 0.3 eV": 0.43, "0 to 1.5 eV": 0.54}, "shares_at_the_fermi_level_percent": {"Ni 3d": 72, "Zr 4d": 9, "Si 3p": 7, "the rest": 12}, "states_at_the_fermi_level_per_eV_per_atom_of_its_element": {"Zr 4d": 0.62, "Ni 3d": 0.7, "Si 3p": 0.32}}, "structure": {"cell": {"a": 8.056, "c": 11.846}, "sites": [["Zr", "6c", 0, 0, 0.3469], ["Ni", "6c", 0, 0, 0.101], ["Ni", "18f", 0.3012, 0, 0], ["Ni", "18h", 0.1643, 0.8357, 0.1807], ["Si", "9d", 0.5, 0, 0.5]], "relaxed_in": "r²SCAN", "starting_structure": "a guess, made by putting other elements into another crystal's structure, and relaxing or resizing it with learned potentials"}, "ground_state": {"method": "r²SCAN", "program": "our DFT code", "energy_above_hull_meV_per_atom": 0, "magnetic_order": "none"}, "notes_on_the_results": {"notes": ["Within 1.5 eV of the Fermi level the density of states, per eV and atom and averaged over about 0.1 eV, is highest (2.41) at −0.95 eV. It stays above half of that from −1.53 to −0.33 eV, which reaches beyond those 1.5 eV. Within 1.5 eV of the Fermi level it is lowest (0.33) at the upper end of that range."]}, "run_times": {"this_property": ["Our DFT code, r²SCAN single point with density of states (19 atoms, 6×6×6 k-mesh, 11×11×11 k-mesh for the density of states): 32 s on 16 vCPUs (AMD EPYC)."]}}